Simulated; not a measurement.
{"property": "segregation of a dopant, solute or vacancy to a planar fault", "host": "Al", "host_structure": "fcc", "fault": "top of the slip by 1/6[1 1 -2] on (1 1 1)", "guest": "Os on a site of Al", "series": ["Guests on sites of Al at the top of the slip by 1/6[1 1 -2] on (1 1 1) in fcc Al"], "definition": "A segregation energy is that of the cell with the guest at a site, less that with it at the reference, 10.4 Å from the fault's middle. A negative one means that the fault binds the guest. The crystal has slipped by 0.62 of the vector, where its energy is highest, so a negative one lowers the barrier to slip.", "method": "r²SCAN, with plane waves and PAW, in a fixed periodic cell of 120 sites, in which the faults lie 23 Å apart and the guest 9.8 Å from its images. The learned potential PET-MAD, which knows no charge, relaxed 15 starts, with the guest or its neighbours pushed off each site. r²SCAN relaxed every atom, from each ideal site, keeping each start's symmetry, with each atomic plane's centre held sideways. The plane waves faded out smoothly about a cutoff of 540 eV, with Gaussian smearing of 0.2 eV, and energies are taken to zero width. It was relaxed on 4×4×2 k-points, and its energy is on 10×10×3. The DFT code's search for lower electronic states ran on each final structure, on the coarser mesh, and included magnetic ones. PBEsol and RPBE repeated the main sites as single points on r²SCAN's structures, at 330 and 330 eV. The structures were scaled by 1.005 for PBEsol and 1.018 for RPBE, which brings the pure host to that functional's own volume. There is no spin–orbit coupling, and no vibration or temperature. Neighbours are listed out to 3.45 Å, or to 1.22 times the nearest one's distance if that is more.", "known_errors": "These segregation energies haven't been checked against measurements. Wider or longer cells, or denser k-meshes, moved the energies of ten substitutional solutes in nonmagnetic elemental metals by 0.005 eV (5%) on average, and at most by 0.02. Larger cells weren't tried in compounds. A search with three times the starts and no symmetry changed one of 13 cases drawn at random, none of them an interstitial, by over 0.01 eV. That was Ni in TiN, by 0.06, which can leave its site in several directions. A metal's expansion is an estimate, corrected by the finer mesh's stress and a guessed stiffness, and can differ by 0.05 Å from its relaxed structure's.", "segregation_energy_on_the_site_nearest_the_fault's_middle_eV": {"r2SCAN": 0.139, "PBEsol": 0.153, "RPBE": 0.149}, "agreement": "The methods agree on the sign. They span 0.014, or 10% of their mean size.", "lowest_site_near_the_fault": {"height_ang": -5.82, "segregation_energy_eV": {"r2SCAN": -0.064, "PBEsol": -0.057, "RPBE": -0.056}}, "sites": [{"height_ang": -1.19, "segregation_energy_eV": {"r2SCAN": 0.139, "PBEsol": 0.153, "RPBE": 0.149}, "r2SCAN": {"without_the_guest": {"neighbours_ang": "2 Al at 2.783, 6 Al at 2.825, 3 Al at 2.832, 1 Al at 3.283"}, "neighbours_ang": "3 Al at 2.654, 2 Al at 2.713, 2 Al at 2.727, 2 Al at 2.732, 2 Al at 2.779, 1 Al at 3.435", "move_off_the_site_ang": 0.15, "segregation_on_the_coarser_mesh_eV": 0.158}}, {"height_ang": -3.51, "segregation_energy_eV": {"r2SCAN": 0.096, "PBEsol": 0.113, "RPBE": 0.114}, "r2SCAN": {"without_the_guest": {"neighbours_ang": "9 Al at 2.824, 3 Al at 2.832"}, "neighbours_ang": "4 Al at 2.727, 1 Al at 2.739, 3 Al at 2.749, 2 Al at 2.769, 2 Al at 2.774", "move_off_the_site_ang": 0.03, "segregation_on_the_coarser_mesh_eV": 0.111}}, {"height_ang": -5.82, "segregation_energy_eV": {"r2SCAN": -0.064, "PBEsol": -0.057, "RPBE": -0.056}, "r2SCAN": {"without_the_guest": {"neighbours_ang": "12 Al at 2.825"}, "neighbours_ang": "1 Al at 2.725, 2 Al at 2.731, 4 Al at 2.746, 5 Al at 2.753", "move_off_the_site_ang": 0.02, "segregation_on_the_coarser_mesh_eV": -0.068}}, {"height_ang": -8.12, "segregation_energy_eV": {"r2SCAN": -0.021}, "r2SCAN": {"without_the_guest": {"neighbours_ang": "12 Al at 2.826"}, "neighbours_ang": "4 Al at 2.740, 2 Al at 2.745, 6 Al at 2.750", "move_off_the_site_ang": 0.0, "segregation_on_the_coarser_mesh_eV": -0.021}}, {"height_ang": -10.43, "role": "the reference", "stands_at_eV": 0.0, "r2SCAN": {"without_the_guest": {"neighbours_ang": "12 Al at 2.826"}, "neighbours_ang": "3 Al at 2.737, 3 Al at 2.745, 4 Al at 2.749, 2 Al at 2.753", "move_off_the_site_ang": 0.01}}], "change_in_the_fault's_energy_for_each_percent_of_those_sites_mJ_per_m2": {"about": "It's an estimate for dilute guests spread at random, with no segregation. One part sums the energies on the 6 atomic planes of Al nearest the fault, and is uncertain by about 2.9, from the reference alone. The other is from the fault's own stress, as each per cent changes the lattice by −0.159%, taken as alike along all axes.", "r2SCAN": 8.0, "its_parts": {"from_the_sites": 7.9, "from_the_lattice": 0.1}}, "relaxation_volume_at_the_reference_from_the_cell's_pressure_r2SCAN_ang3": -7.6, "clean_fault_r2SCAN": {"energy_mJ_per_m2": 218, "expansion_along_the_normal_ang": 0.09, "volume_for_each_site_ang3": 16.02}, "perfect_crystal_r2SCAN": {"space_group": "Fm-3m (225)", "unstrained_cell_to_which_the_indices_refer": {"a_ang": 3.995, "b_ang": 3.995, "c_ang": 3.995, "alpha": 90.0, "beta": 90.0, "gamma": 90.0}, "bulk_modulus_at_fixed_shape_and_sites_GPa": 92}, "structures_r2SCAN": {"about": "The atoms are those nearest the guest, in Å from it, with z along the fault's normal.", "cell_ang": [[8.475, -4.893, 0.0], [0.0, 9.786, 0.0], [-0.537, 1.321, 23.177]], "at_a_height_of_-1.19_ang": ["Os 0.000 0.000 0.000", "Al -1.393 -0.804 -2.111", "Al 1.376 -0.796 -2.125", "Al -0.002 1.590 -2.127", "Al 1.359 2.342 0.175", "Al 2.708 0.005 0.175", "Al -2.721 0.017 0.172", "Al -1.346 -2.367 0.171", "Al -0.527 1.264 2.364", "Al 0.832 -1.087 2.365", "Al 1.360 -2.421 0.084", "Al -1.417 2.389 0.083", "Al -1.987 -1.148 2.555", "Al 2.332 1.345 2.578", "Al 2.875 1.659 -2.150", "Al -0.017 -3.334 -2.183", "Al -2.895 1.653 -2.183", "Al -0.561 -3.590 2.521", "Al -3.391 1.309 2.520", "Al 3.690 -1.119 2.507", "Al 0.877 3.755 2.507", "Al 1.409 0.814 -4.430", "Al -0.010 -1.635 -4.431", "Al -1.421 0.810 -4.431", "Al 4.184 -0.793 -2.133", "Al -2.798 -3.240 -2.126", "Al -1.429 4.038 -2.155", "Al 2.783 -3.257 -2.154", "Al -0.540 -0.311 4.763", "Al 2.255 -3.545 2.474"], "at_the_reference": ["Os 0.000 0.000 0.000", "Al -1.373 0.796 2.230", "Al 0.003 -1.586 2.231", "Al 1.377 0.794 2.229", "Al -1.372 -0.790 -2.240", "Al 1.376 -0.791 -2.240", "Al 0.002 1.588 -2.241", "Al -1.373 -2.380 -0.004", "Al -2.749 0.003 -0.004", "Al 1.378 -2.379 -0.004", "Al -1.372 2.384 -0.005", "Al 1.378 2.383 -0.005", "Al 2.753 0.002 -0.005", "Al -2.870 -1.656 2.297", "Al 2.874 -1.656 2.298", "Al 0.002 3.318 2.297", "Al 0.003 -3.313 -2.309", "Al -2.868 1.660 -2.310", "Al 2.873 1.659 -2.308", "Al -1.409 -0.813 4.553", "Al 0.002 1.630 4.554", "Al 1.413 -0.814 4.554", "Al 1.413 -4.032 2.278", "Al -4.197 0.798 2.278", "Al -1.407 0.817 -4.561", "Al 1.412 0.816 -4.561", "Al 0.002 -1.625 -4.562", "Al -2.787 3.241 2.277", "Al 2.791 3.242 2.276", "Al -2.787 -3.238 -2.288"]}, "run_times": ["r²SCAN relaxation of the perfect crystal, in the DFT code (1 atoms): 9 s on 8 vCPUs (AMD EPYC).", "r²SCAN single points of the perfect crystal, in the DFT code (10 atoms): 59 s on 8 vCPUs (AMD EPYC).", "r²SCAN relaxations and single points along a slip, in the DFT code, 2 runs (10 atoms): 62 to 598 s each on 16 vCPUs (AMD EPYC).", "a search of a guest's sites and forms on the learned potential PET-MAD (120 atoms): 43 s on 16 vCPUs (Intel Xeon).", "r²SCAN runs of the wide cell without a guest, in the DFT code, 2 runs (120 atoms): 200 to 423 s each on 16 vCPUs (AMD EPYC, AMD EPYC 9755).", "r²SCAN relaxation and single point of a guest at one site, in the DFT code (120 atoms): 787 s on 32 vCPUs (Intel Xeon).", "r²SCAN relaxation and single point of a guest at one site, in the DFT code, 4 runs (120 atoms): 45 to 46 s each on one H100.", "PBEsol search for the perfect crystal's volume, in the DFT code (1 atoms): 4 s on 8 vCPUs (AMD EPYC).", "PBEsol single points on r²SCAN's structures, in the DFT code, 4 runs (120 atoms): 420 to 689 s each on 16 vCPUs (AMD EPYC 9755).", "RPBE search for the perfect crystal's volume, in the DFT code (1 atoms): 5 s on 8 vCPUs (AMD EPYC).", "RPBE single points on r²SCAN's structures, in the DFT code, 4 runs (120 atoms): 456 to 624 s each on 16 vCPUs (AMD EPYC 9755, Intel Xeon, Intel Xeon 6975P-C)."]}